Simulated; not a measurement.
{"series": "Adsorption of the compounds SiX4 on amorphous HfO₂ with 6.7 OH per nm²", "what_changes": "the ligands", "about": "These values are gathered from the members' own records, and the series may have further members that aren't given here. A pair of members is compared in the methods that have both. The methods disagree on it if two put it in opposite orders, each by more than any stated margin, and it's otherwise too close to tell if one is within that margin. Signs are counted likewise. A percentage is null where the mean size is within the margin. Agreement between methods doesn't show that they're right.", "quantities": [{"quantity": "adsorption energy, in eV", "methods_and_checks": ["Plane-wave PAW DFT, with one adsorbate in a periodic slab's cell. A learned potential proposed the poses, r²SCAN+rVV10 relaxed the best, and the other functionals took its lowest structure, which they relaxed again on metals and left as it was elsewhere, so another form may be lower in them. Each value is for the lowest structure found in which the adsorbate stays whole, counted from the clean slab and the free adsorbate, and is negative for binding. A member that reacted in every start, or in effect in its lowest structure, is missing. Reactions weren't searched for and no barrier was calculated, so a member with no remark on a lower product may be only metastable too. Members can also differ in their cell, as each one's coverage shows, and unlike surfaces in their slab's thickness and in how fully they're ended."], "members": [{"member": "SiH4", "note": "0.8 per nm²; H partly bonded to the surface's Hf at 2.63 Å, reaching below the outermost atoms; its class is unchecked against measurements", "r²SCAN+rVV10": -0.4, "rev-vdW-DF2": -0.33, "RPBE-D3": -0.39, "HSE06-D3": -0.51, "ωB97M-V": -0.45}, {"member": "SiF4", "note": "0.8 per nm²; F bonded to the surface's Hf at 2.17 Å, hydrogen-bonded, reaching below the outermost atoms; its class is unchecked against measurements", "r²SCAN+rVV10": -1.64, "rev-vdW-DF2": -1.21, "RPBE-D3": -0.82, "HSE06-D3": -1.54, "ωB97M-V": -1.62}, {"member": "SiCl4", "note": "0.8 per nm²; Cl bonded to the surface's Hf at 2.67 Å, hydrogen-bonded; the search also met a lower product of a reaction, at -2.05 eV in r²SCAN+rVV10; its class is unchecked against measurements", "r²SCAN+rVV10": -1.48, "rev-vdW-DF2": -1.16, "RPBE-D3": -0.89, "HSE06-D3": -1.66, "ωB97M-V": -1.53}, {"member": "SiBr4", "note": "0.8 per nm²; Br bonded to the surface's Hf at 2.87 Å, hydrogen-bonded; the search also met a lower product of a reaction, at -2.41 eV in r²SCAN+rVV10; its class is unchecked against measurements", "r²SCAN+rVV10": -1.6, "rev-vdW-DF2": -1.23, "RPBE-D3": -1.06, "HSE06-D3": -1.87, "ωB97M-V": -1.65}, {"member": "SiI4", "note": "0.8 per nm²; Si bonded to the surface's O at 1.78 Å, hydrogen-bonded; the search also met a lower product of a reaction, at -2.43 eV in r²SCAN+rVV10; its class is unchecked against measurements", "r²SCAN+rVV10": -1.58, "rev-vdW-DF2": -1.18, "RPBE-D3": -1.09, "HSE06-D3": -2.01, "ωB97M-V": -1.68}, {"member": "SiMe4", "note": "0.8 per nm²; no bond to the surface, reaching below the outermost atoms; its class is unchecked against measurements", "r²SCAN+rVV10": -0.66, "rev-vdW-DF2": -0.54, "RPBE-D3": -0.75, "HSE06-D3": -0.85, "ωB97M-V": -0.72}, {"member": "Si(OEt)4", "note": "0.8 per nm²; O bonded to the surface's Hf at 2.25 Å, with 2 Hf–O bonds of the slab opened, reaching below the outermost atoms; its class is unchecked against measurements", "r²SCAN+rVV10": -1.88, "rev-vdW-DF2": -1.45, "RPBE-D3": -1.44, "HSE06-D3": -1.87, "ωB97M-V": -2.06}], "agreement": {"margin": 0.05, "all methods": {"on_each_member's_sign": {"agree": 7, "disagree": 0}, "on_each_pair's_order": {"agree": 14, "disagree": 3, "too_close_to_tell": 4}}, "rev-vdW-DF2 against r²SCAN+rVV10": {"on_each_member's_sign": {"agree": 7, "disagree": 0}, "on_each_pair's_order": {"agree": 16, "disagree": 0, "too_close_to_tell": 5}, "mean_difference": 0.306, "mean_absolute_difference_as_percent_of_the_mean_size": 23.2, "mean_absolute_difference_in_changes_between_members_as_percent_of_their_mean_size": 27.3}, "RPBE-D3 against r²SCAN+rVV10": {"on_each_member's_sign": {"agree": 7, "disagree": 0}, "on_each_pair's_order": {"agree": 17, "disagree": 2, "too_close_to_tell": 2}, "mean_difference": 0.4, "mean_absolute_difference_as_percent_of_the_mean_size": 32.3, "mean_absolute_difference_in_changes_between_members_as_percent_of_their_mean_size": 61.2}, "HSE06-D3 against r²SCAN+rVV10": {"on_each_member's_sign": {"agree": 7, "disagree": 0}, "on_each_pair's_order": {"agree": 15, "disagree": 3, "too_close_to_tell": 3}, "mean_difference": -0.153, "mean_absolute_difference_as_percent_of_the_mean_size": 14.0, "mean_absolute_difference_in_changes_between_members_as_percent_of_their_mean_size": 34.2}, "ωB97M-V against r²SCAN+rVV10": {"on_each_member's_sign": {"agree": 7, "disagree": 0}, "on_each_pair's_order": {"agree": 18, "disagree": 1, "too_close_to_tell": 2}, "mean_difference": -0.0671, "mean_absolute_difference_as_percent_of_the_mean_size": 5.5, "mean_absolute_difference_in_changes_between_members_as_percent_of_their_mean_size": 10.9}}}]}